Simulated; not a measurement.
{"formula": "CoRhTe4", "space_group": "P2_1/c", "property": "magnetic ground state among collinear orders", "method": {"name": "r²SCAN", "program": "dft", "known_error": "On metals of V to Ni other than oxides and halides in our tests, it told rightly whether a magnet has a net moment or is an antiferromagnet in 82 of 96, made strong magnets' net moments 14% too large on average, and gave moments to 13 of 22 that have no magnetic order. Its competing phases and elements may have used any of our builds. Put on one zero, their energies agreed within 0.13 meV per atom in nine of ten, but about one magnetic run in fifty ended in another state."}, "notes": ["The moments are spins alone, and a site's is that within a sphere whose radius is about 0.4 of its atom's shortest bond.", "The values with spin–orbit coupling rest on a further run, with no atom moved and the spins started along c. All the others leave it out.", "The polarisation is averaged over about 0.1 eV.", "Moments that are too large can reverse the polarisation's sign, as they do in iron.", "In our tests r²SCAN made most magnetic metals' net moments too large, a few by over half. A weak moment can be several times too large, and even a large one may not be real."], "caution": "Some of these results are doubtful; see the notes after them.", "values": {"magnetic_order": "ferromagnetic", "kind_of_order_is_decided_in_this_method": true, "net_moment_μB_per_formula_unit": 1.87, "magnetisation_T": 0.16, "site_moments_μB": {"Co": 1.59, "Rh": 0.19}, "spin_polarisation_at_fermi_level_percent": 33, "with_spin_orbit": {"sizes_of_spin_moments_μB": {"Co": 1.59, "Rh": 0.18}, "net_spin_moment_μB_per_formula_unit": 1.84}, "without_it_on_the_same_k_points": {"sizes_of_spin_moments_μB": {"Co": 1.59, "Rh": 0.18}, "net_spin_moment_μB_per_formula_unit": 1.85}, "list_of_orders": [{"order": "parallel spins", "energy_meV_per_magnetic_atom": 0}, {"order": "spins opposed in none of the Co–Co pairs at 4.57 Å, none at 6.46 Å and all at 6.49 Å", "energy_meV_per_magnetic_atom": 5.0}, {"order": "spins opposed in 1/4 of the Co–Co pairs at 4.57 Å, half at 6.46 Å and none at 6.49 Å", "energy_meV_per_magnetic_atom": 19.6}, {"order": "spins opposed in half of the Co–Co pairs at 4.57 Å, half at 6.46 Å and none at 6.49 Å", "energy_meV_per_magnetic_atom": 35}, {"order": "spins opposed in all of the Co–Co pairs at 4.57 Å, none at 6.46 Å and all at 6.49 Å", "energy_meV_per_magnetic_atom": 58}]}, "structure": {"cell": {"a": 6.487, "b": 6.464, "c": 6.459, "beta": 90.29}, "sites": [["Co", "2a", 0, 0, 0], ["Rh", "2d", 0.5, 0, 0.5], ["Te", "4e", 0.125, 0.1271, 0.3716], ["Te", "4e", 0.3704, 0.628, 0.3721]], "relaxed_in": "r²SCAN", "starting_structure": "a guess, made by putting other elements into another crystal's structure, and relaxing or resizing it with learned potentials"}, "ground_state": {"method": "r²SCAN", "program": "dft", "energy_above_hull_meV_per_atom": 13}, "notes_on_the_results": {"notes": ["By their coarse meshes of k-points, the list's energies can be several meV off.", "This is the lowest state found from 17 collinear starts. The list's distances and energies, per Co, are from rougher runs with fewer k-points, on the structure relaxed from parallel spins. With the full k-points, and relaxed only where that promised a gain, the best other state lies 6.8 meV per Co higher. The list leaves out further states, from +40 up."]}}